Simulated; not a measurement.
{"material": "R-3c PrAlO₃(11-20) on C2/m SrBi₂O₄(100)", "family": "junctions of semiconductors and insulators", "design": {"substrate": "SrBi2O4", "film": "PrAlO3", "fit": 1}, "method": "One abrupt interface between two stoichiometric slabs in vacuum, at 0 K, with the film strained to the substrate. Indices are on the axes of each space group's standard setting. Each crystal was relaxed beforehand in r²SCAN+rVV10 in VASP. The learned potential PET-MAD ranked its faces and endings, and with D3 chose the arrangement, and but for magnetic metals and some other magnets set the film's thinning and inner displacements and each slab's far face, which DFT holds as they are. r²SCAN+rVV10 in our DFT code (PAW, 480 eV, dipole correction) relaxed up to 6 Å on each side of the interface, and the same atoms of each slab alone, for up to three pairs of endings. The values are those of the pair with the highest work of separation less the cost of its two cuts, which is the potential's less what the bare slabs gain in DFT. Band edges are those of the unstrained bulk crystals in HSE06, plus any spin–orbit shift from r²SCAN in VASP, lined up by the atoms' potentials in each slab's middle, and followed to the interface along any field there.", "check_against_measurements": {"summary": "The valence offsets were compared with published measurements on 103 pairs, whatever face was measured, and the conduction offsets on 40, many of them derived from measured gaps. They were 0.91 and 0.93 eV off (root mean square). Half of the valence offsets were within 0.38 eV, but 19 missed by over 1 eV, and the worst by 3.9 eV. Sorted afterwards, those with a face that is said to be made neutral by a partly filled plane, or with a warning of a field, did no better than predicting no change, and those with a gap of over 6 eV were about 1.2 eV off. The work and the dipole are unchecked. About a fifth of the library was added after this comparison: most of its magnets, ordered alloys and semimetals, every crystal of over 24 atoms, and those with Pr, Nd or a noble gas.", "properties": {"valence offset": {"bar": "missed, with a mean error in a change of 0.92 eV, against a bar of 0.35 and 1.76 for predicting no change", "least_change_taken_as_resolved": "0.95 eV"}, "conduction offset": {"bar": "missed, with a mean error in a change of 0.70 eV, against a bar of 0.35 and 1.42 for predicting no change", "least_change_taken_as_resolved": "0.95 eV"}}}, "known_limit": "Our DFT code often warns that a k-mesh, which is shifted off Γ, lacks the crystal's symmetry. For 107 bulk crystals with that warning, the HSE06 gaps were within 0.1 eV of VASP's. Its effect on the slabs is untested.", "warnings": ["The 4f electrons of Pr are held in the core, as for a trivalent atom, by pslibrary's PAW files with an added f projector that was set by agreement with VASP.", "In real PrAlO₃, 4f levels can lie inside this gap, which may then be narrower by over 1 eV, with a higher valence edge, and neither code has them.", "Nothing tests how far the two crystals would react in time, or whether this interface could be grown. Other faces, endings or oxygen contents can give very different values."], "caution": "Some of these results are doubtful; see the notes after them.", "substrate": {"formula": "SrBi2O4", "space_group": "C2/m", "lattice_lengths_A": [19.207, 4.337, 6.036], "face": "(100)", "cells_in_the_ending": 1, "outer_planes_before_relaxing": "BiO₂, Bi at 0.4 Å, O at 1.9 Å, O at 2.5 Å", "on_the_relaxed_bare_face": "each element's outermost atom lies at a depth of 0.0 Å for Bi, 0.3 Å for O and 3.1 Å for Sr", "hse06_gap_eV": 3.53, "r2scan_rvv10_gap_without_spin_orbit_coupling_eV": 2.99, "spin_orbit_coupling_included": true, "bare_ionisation_energy_eV": 5.39, "bare_electron_affinity_eV": 1.85}, "film": {"formula": "PrAlO3", "space_group": "R-3c", "lattice_lengths_A": [5.335, 5.335, 12.949], "face": "(11-20)", "cells_in_the_ending": 1, "outer_planes_before_relaxing": "O₂, Pr₂Al₂O at 1.2 Å, O at 1.4 Å, O₄ at 2.6 Å (the cut goes through a plane of O₄, and leaves it partly filled, with O₂)", "on_the_relaxed_bare_face": "each element's outermost atom lies at a depth of 0.0 Å for O, 0.9 Å for Pr and 1.1 Å for Al", "note": "The lattice lengths are the unstrained crystal's, and the bare levels the strained film's.", "hse06_gap_eV": 5.44, "r2scan_rvv10_gap_without_spin_orbit_coupling_eV": 4.48, "spin_orbit_coupling_included": true, "bare_ionisation_energy_eV": 7.96, "bare_electron_affinity_eV": 2.51}, "fit": "2 cells of PrAlO₃(11-20) on 3 of SrBi₂O₄(100), with [2-201] along [011], in 78.5 Å² and 224 atoms; the film is strained by −0.2% and −1.3% in the plane and +0.5% along its normal", "values": {"valence_offset_eV": -1.55, "conduction_offset_eV": 0.36, "work_of_separation_J_per_m2": 0.45, "shortest_distance_across_A": 2.54, "interface_dipole_eV": 1.02, "alignment": "straddling (type I), with the lower conduction edge in SrBi₂O₄ and the higher valence edge in SrBi₂O₄"}, "standard_errors": {}, "definitions": {"valence_offset_eV": "The film's valence edge less the substrate's.", "conduction_offset_eV": "The film's conduction edge less the substrate's.", "work_of_separation_J_per_m2": "The energy to part the interface into two relaxed slabs, with the film still strained.", "shortest_distance_across_A": "The shortest distance between an atom of the substrate and one of the film.", "interface_dipole_eV": "How far joining raises the film's levels against the substrate's, from where a common vacuum level puts them."}, "search": ["the learned potential PET-MAD, with D3's dispersion, relaxed 30 placings of 2 pairs of endings, and has a work of separation of 0.48 J/m² for this one", "SrBi₂O₄ ends, before relaxing and in one cell of its face, in BiO₂, Bi at 0.4 Å, O at 1.9 Å, O at 2.5 Å", "PrAlO₃ ends, before relaxing and in one cell of its face, in O₂, Pr₂Al₂O at 1.2 Å, O at 1.4 Å, O₄ at 2.6 Å (the cut goes through a plane of O₄, and leaves it partly filled, with O₂)", "the potential has no spin, and was given La in place of Pr"], "other_endings": ["in the same DFT with PrAlO₃ ending in O₂, Pr₂Al₂O at 1.4 Å, O at 1.7 Å, O₄ at 2.8 Å (the cut goes through a plane of O₄, and leaves it partly filled, with O₂), which ranks 0.07 J/m² behind: valence offset −1.36 eV, conduction offset +0.55 eV, dipole +1.07 eV and work of separation 0.50 J/m², with a bare ionisation energy of 7.82 eV for PrAlO₃ and Pr–O nearest across (its joined cell's furthest atom, of O, moved 0.77 Å)"], "bonding": "shortest distance across 2.54 Å (Pr–O, the film's atom first); contacts within 1.17 times their covalent radii and 0.7 Å of both atoms' shortest: Pr–O 1.3 per nm² at 2.54 Å, Pr–Bi 2.5 per nm² at 3.57–4.03 Å", "structure": {"cell_A": [[4.337, 6.036, 0.0], [-8.675, 6.036, 0.0], [0.0, 0.0, 50.4]], "symbols": "Bi O O Bi O O Sr Sr O O Bi O O Bi Bi O O Bi O O Sr Sr O O Bi O O Bi Bi O O Bi O O Sr Sr O O Bi O O Bi Bi O O Bi O O Sr Sr O O Bi O O Bi Bi O O Bi O O Sr Sr O O Bi O O Bi Bi O O Bi O O Sr Sr O O Bi O O Bi O O O Pr Pr Al Al O O O O O O Pr Pr Al Al O O O O O O Pr Pr Al Al O O O O O O Pr Pr Al Al O O O O O O Pr Pr Al Al O O O O O O Pr Pr Al Al O O O O O O Pr Pr Al Al O O O O O O Pr Pr Al Al O O O O O O Pr Pr Al Al O O O O O O Pr Pr Al Al O O O O O O Pr Pr Al Al O O O O O O Pr Pr Al Al O O O O O O Pr Pr Al Al O O O O O O Pr Pr Al Al O O O", "substrate_atoms": 84, "positions_from_the_learned_potential_A": [[-2.17, 9.14, 6.79], [-4.33, 9.77, 7.09], [-6.5, 5.21, 7.13], [-4.34, 11.93, 7.21], [-2.17, 8.42, 8.68], [-4.34, 5.84, 9.23], [-4.34, 9.46, 9.85], [-2.17, 6.59, 10.37], [-2.17, 10.22, 11.0], [-4.34, 7.63, 11.54], [-2.17, 10.15, 13.01], [-4.34, 10.83, 13.16], [-2.17, 6.28, 13.16], [-0.0, 6.93, 13.45], [-4.34, 9.82, 16.34], [-2.17, 10.47, 16.63], [-4.34, 11.95, 16.63], [-2.17, 6.6, 16.78], [-4.34, 3.08, 18.25], [-2.15, 6.53, 18.8], [-2.17, 10.15, 19.45], [-4.35, 7.28, 19.91], [-4.35, 10.9, 20.54], [-2.39, 8.35, 21.23], [-4.35, 4.76, 22.71], [-6.55, 5.44, 23.0], [-4.32, 6.83, 23.43], [-2.11, 7.56, 23.06], [2.17, 3.1, 6.79], [0.0, 3.73, 7.09], [2.17, 5.21, 7.13], [-0.0, 5.89, 7.21], [-6.5, 8.42, 8.68], [-4.34, 11.88, 9.23], [0.0, 3.43, 9.85], [-6.5, 6.59, 10.37], [2.17, 4.19, 11.0], [0.0, 1.6, 11.54], [2.17, 4.11, 13.01], [0.0, 4.8, 13.16], [-6.51, 6.28, 13.16], [-4.34, 6.93, 13.45], [0.0, 3.79, 16.34], [2.17, 4.43, 16.63], [0.0, 5.92, 16.63], [-6.51, 6.6, 16.78], [-4.34, 9.12, 18.25], [-6.52, 6.52, 18.78], [2.18, 4.06, 19.41], [-0.01, 1.22, 19.9], [0.09, 4.81, 20.6], [-6.35, 8.23, 21.15], [-4.36, 10.79, 22.56], [2.17, 5.49, 22.95], [-0.03, 0.93, 22.5], [-6.64, 7.6, 23.06], [-2.17, 3.1, 6.79], [-4.33, 3.73, 7.09], [-2.17, 5.21, 7.13], [-4.34, 5.89, 7.21], [-2.17, 2.38, 8.68], [0.0, 5.84, 9.23], [-4.34, 3.43, 9.85], [2.17, 6.59, 10.37], [-2.17, 4.19, 11.0], [0.0, 7.63, 11.54], [-2.17, 4.11, 13.01], [-4.34, 4.8, 13.16], [2.17, 6.28, 13.16], [-0.0, 0.89, 13.45], [-4.34, 3.79, 16.34], [-2.17, 4.43, 16.63], [-4.34, 5.92, 16.63], [2.17, 6.6, 16.78], [-0.0, 3.08, 18.25], [2.16, 6.47, 18.78], [-2.19, 4.16, 19.49], [0.03, 7.23, 19.9], [-4.45, 4.99, 20.67], [-2.18, 2.25, 21.02], [0.01, 4.86, 22.62], [-2.18, 5.51, 22.54], [0.01, 7.01, 22.52], [-2.15, 1.61, 22.94], [1.83, 4.74, 43.61], [-1.9, 2.89, 43.61], [-4.38, 11.36, 42.76], [2.13, 6.84, 42.68], [-0.03, 3.82, 42.61], [-7.47, 6.69, 42.5], [-5.62, 9.99, 42.5], [-6.54, 8.34, 42.55], [0.07, 6.09, 41.44], [-0.14, 1.54, 41.43], [-2.35, 3.06, 41.0], [2.28, 4.57, 41.0], [-0.04, 3.82, 40.03], [-6.54, 8.34, 39.88], [-4.38, 11.36, 39.85], [1.04, 5.32, 39.87], [-1.12, 2.31, 39.87], [2.13, 6.83, 39.72], [0.1, 1.6, 38.61], [-0.18, 6.03, 38.61], [1.98, 4.52, 38.41], [-2.06, 3.11, 38.41], [-4.38, 11.36, 37.4], [2.13, 6.84, 37.17], [-0.04, 3.82, 37.17], [-7.63, 6.83, 37.17], [-5.46, 9.85, 37.17], [-6.54, 8.34, 36.94], [0.07, 6.19, 35.87], [-0.15, 1.44, 35.87], [-2.31, 2.95, 35.79], [2.24, 4.68, 35.79], [-0.04, 3.82, 34.72], [-6.55, 8.34, 34.49], [-4.38, 11.36, 34.49], [1.04, 5.32, 34.49], [-1.12, 2.31, 34.49], [2.13, 6.83, 34.26], [0.07, 1.67, 33.19], [-0.15, 5.96, 33.19], [2.02, 4.46, 33.11], [-2.1, 3.18, 33.1], [-4.38, 11.36, 32.04], [2.13, 6.84, 31.81], [-0.04, 3.82, 31.81], [-7.63, 6.83, 31.81], [-5.46, 9.85, 31.81], [-6.54, 8.34, 31.58], [0.12, 6.13, 30.57], [-0.2, 1.5, 30.57], [-2.35, 3.01, 30.36], [2.27, 4.62, 30.36], [-0.03, 3.81, 29.26], [-6.52, 8.34, 29.13], [-4.38, 11.36, 29.11], [1.04, 5.33, 29.12], [-1.12, 2.3, 29.12], [2.13, 6.83, 28.94], [0.14, 1.55, 28.0], [-0.21, 6.07, 27.99], [2.01, 4.57, 27.54], [-2.07, 3.06, 27.54], [-4.39, 11.39, 26.48], [2.13, 6.82, 26.38], [-0.04, 3.82, 26.33], [-7.76, 6.97, 26.51], [-5.32, 9.74, 26.5], [-2.21, 5.3, 26.21], [0.22, 5.92, 25.38], [-0.3, 1.72, 25.39], [-2.51, 7.76, 43.61], [-6.24, 5.91, 43.61], [-0.04, 8.34, 42.76], [-2.2, 9.85, 42.68], [-4.37, 6.83, 42.61], [-3.13, 3.68, 42.5], [-1.28, 6.97, 42.5], [-2.2, 5.32, 42.55], [-4.27, 9.11, 41.44], [-4.48, 4.56, 41.43], [-6.69, 6.08, 41.0], [-2.06, 7.58, 41.0], [-4.38, 6.83, 40.03], [-2.21, 5.33, 39.88], [-0.04, 8.35, 39.85], [-3.3, 8.33, 39.87], [-5.45, 5.33, 39.87], [-2.2, 9.85, 39.72], [-4.24, 4.62, 38.61], [-4.51, 9.05, 38.61], [-2.36, 7.53, 38.41], [-6.39, 6.13, 38.41], [-0.04, 8.34, 37.4], [-2.21, 9.85, 37.17], [-4.38, 6.84, 37.17], [-3.29, 3.82, 37.17], [-1.12, 6.83, 37.17], [-2.21, 5.32, 36.94], [-4.27, 9.21, 35.87], [-4.48, 4.46, 35.87], [-6.65, 5.96, 35.79], [-2.1, 7.7, 35.79], [-4.38, 6.83, 34.72], [-2.21, 5.33, 34.49], [-0.04, 8.34, 34.49], [-3.29, 8.34, 34.49], [-5.46, 5.33, 34.49], [-2.21, 9.85, 34.26], [-4.27, 4.69, 33.19], [-4.48, 8.98, 33.19], [-2.31, 7.47, 33.11], [-6.44, 6.19, 33.1], [-0.04, 8.34, 32.04], [-2.21, 9.85, 31.81], [-4.38, 6.84, 31.81], [-3.29, 3.82, 31.81], [-1.12, 6.83, 31.81], [-2.21, 5.32, 31.58], [-4.22, 9.16, 30.56], [-4.53, 4.51, 30.56], [-6.69, 6.03, 30.35], [-2.06, 7.64, 30.34], [-4.37, 6.83, 29.29], [-2.23, 5.34, 29.13], [-0.04, 8.35, 29.1], [-3.29, 8.34, 29.08], [-5.45, 5.32, 29.08], [-2.21, 9.85, 28.92], [-4.21, 4.55, 27.99], [-4.53, 9.11, 27.98], [-2.36, 7.58, 27.47], [-6.39, 6.09, 27.48], [-0.01, 8.31, 26.49], [-2.22, 9.86, 26.35], [-4.37, 6.84, 26.0], [-3.42, 3.92, 26.51], [-0.99, 6.7, 26.49], [-6.54, 8.36, 26.24], [-4.12, 9.06, 25.33], [-4.63, 4.61, 25.36]], "relaxed_positions_A": [[-2.17, 9.14, 6.79], [-4.33, 9.77, 7.09], [-6.5, 5.21, 7.13], [-4.34, 11.93, 7.21], [-2.17, 8.42, 8.68], [-4.34, 5.84, 9.23], [-4.34, 9.46, 9.85], [-2.17, 6.59, 10.37], [-2.17, 10.22, 11.0], [-4.34, 7.63, 11.54], [-2.17, 10.15, 13.01], [-4.34, 10.83, 13.16], [-2.17, 6.28, 13.16], [0.0, 6.93, 13.45], [-4.34, 9.82, 16.34], [-2.17, 10.47, 16.63], [-4.34, 11.95, 16.63], [-2.17, 6.6, 16.78], [-4.34, 3.08, 18.25], [-2.16, 6.55, 18.8], [-2.17, 10.16, 19.44], [-4.35, 7.28, 19.91], [-4.34, 10.9, 20.51], [-2.44, 8.38, 21.29], [-4.36, 4.74, 22.7], [-6.54, 5.45, 22.9], [-4.32, 6.8, 23.48], [-2.13, 7.53, 23.1], [2.17, 3.1, 6.79], [0.0, 3.73, 7.09], [2.17, 5.21, 7.13], [-0.0, 5.89, 7.21], [-6.5, 8.42, 8.68], [-4.34, 11.88, 9.23], [0.0, 3.43, 9.85], [-6.5, 6.59, 10.37], [2.17, 4.19, 11.0], [0.0, 1.6, 11.54], [2.17, 4.11, 13.01], [0.0, 4.8, 13.16], [-6.51, 6.28, 13.16], [-4.34, 6.93, 13.45], [0.0, 3.79, 16.34], [2.17, 4.43, 16.63], [0.0, 5.92, 16.63], [-6.51, 6.6, 16.78], [-4.34, 9.12, 18.25], [-6.52, 6.53, 18.78], [2.18, 4.07, 19.4], [-0.01, 1.23, 19.91], [0.06, 4.81, 20.57], [-6.34, 8.26, 21.17], [-4.35, 10.78, 22.52], [2.16, 5.47, 22.84], [-0.03, 0.92, 22.5], [-6.65, 7.59, 23.06], [-2.17, 3.1, 6.79], [-4.33, 3.73, 7.09], [-2.17, 5.21, 7.13], [-4.34, 5.89, 7.21], [-2.17, 2.38, 8.68], [0.0, 5.84, 9.23], [-4.34, 3.43, 9.85], [2.17, 6.59, 10.37], [-2.17, 4.19, 11.0], [0.0, 7.63, 11.54], [-2.17, 4.11, 13.01], [-4.34, 4.8, 13.16], [2.17, 6.28, 13.16], [0.0, 0.89, 13.45], [-4.34, 3.79, 16.34], [-2.17, 4.43, 16.63], [-4.34, 5.92, 16.63], [2.17, 6.6, 16.78], [0.0, 3.08, 18.25], [2.16, 6.49, 18.78], [-2.2, 4.16, 19.48], [0.04, 7.22, 19.9], [-4.44, 4.98, 20.66], [-2.18, 2.27, 21.04], [-0.0, 4.85, 22.59], [-2.19, 5.49, 22.53], [-0.0, 7.0, 22.5], [-2.16, 1.57, 22.94], [1.83, 4.73, 43.6], [-1.9, 2.88, 43.6], [-4.37, 11.36, 42.75], [2.14, 6.83, 42.66], [-0.03, 3.81, 42.59], [-7.46, 6.69, 42.49], [-5.61, 9.98, 42.49], [-6.54, 8.34, 42.53], [0.08, 6.09, 41.42], [-0.14, 1.53, 41.42], [-2.35, 3.05, 40.99], [2.28, 4.56, 40.98], [-0.03, 3.81, 40.01], [-6.54, 8.34, 39.87], [-4.37, 11.36, 39.83], [1.05, 5.31, 39.85], [-1.11, 2.31, 39.85], [2.14, 6.83, 39.7], [0.11, 1.6, 38.59], [-0.17, 6.02, 38.59], [1.98, 4.51, 38.39], [-2.05, 3.11, 38.39], [-4.37, 11.35, 37.38], [2.13, 6.83, 37.16], [-0.03, 3.81, 37.15], [-7.62, 6.83, 37.15], [-5.46, 9.85, 37.15], [-6.54, 8.34, 36.92], [0.08, 6.19, 35.85], [-0.14, 1.43, 35.85], [-2.31, 2.94, 35.77], [2.24, 4.68, 35.77], [-0.03, 3.81, 34.7], [-6.54, 8.34, 34.48], [-4.37, 11.36, 34.47], [1.05, 5.32, 34.47], [-1.12, 2.3, 34.47], [2.13, 6.83, 34.24], [0.08, 1.66, 33.17], [-0.14, 5.96, 33.17], [2.03, 4.45, 33.09], [-2.09, 3.17, 33.09], [-4.37, 11.35, 32.02], [2.13, 6.83, 31.79], [-0.03, 3.81, 31.79], [-7.62, 6.83, 31.79], [-5.46, 9.85, 31.79], [-6.54, 8.34, 31.56], [0.15, 6.13, 30.58], [-0.22, 1.49, 30.58], [-2.37, 3.01, 30.33], [2.3, 4.61, 30.33], [-0.03, 3.81, 29.28], [-6.51, 8.33, 29.12], [-4.37, 11.35, 29.1], [1.04, 5.33, 29.11], [-1.11, 2.29, 29.12], [2.13, 6.83, 28.91], [0.17, 1.54, 28.02], [-0.24, 6.06, 28.01], [1.99, 4.56, 27.53], [-2.04, 3.06, 27.54], [-4.38, 11.38, 26.53], [2.13, 6.82, 26.43], [-0.03, 3.81, 26.36], [-7.76, 6.97, 26.51], [-5.31, 9.73, 26.49], [-2.2, 5.29, 26.2], [0.25, 5.92, 25.38], [-0.31, 1.71, 25.4], [-2.5, 7.75, 43.6], [-6.24, 5.9, 43.6], [-0.03, 8.34, 42.75], [-2.2, 9.85, 42.66], [-4.37, 6.83, 42.59], [-3.12, 3.67, 42.49], [-1.27, 6.97, 42.49], [-2.2, 5.32, 42.53], [-4.26, 9.11, 41.42], [-4.47, 4.55, 41.42], [-6.69, 6.07, 40.99], [-2.05, 7.58, 40.98], [-4.37, 6.83, 40.01], [-2.2, 5.32, 39.87], [-0.03, 8.34, 39.83], [-3.29, 8.33, 39.85], [-5.45, 5.33, 39.85], [-2.2, 9.84, 39.7], [-4.23, 4.61, 38.59], [-4.51, 9.04, 38.59], [-2.35, 7.53, 38.39], [-6.39, 6.13, 38.39], [-0.03, 8.34, 37.38], [-2.2, 9.85, 37.16], [-4.37, 6.83, 37.15], [-3.29, 3.81, 37.15], [-1.12, 6.83, 37.15], [-2.2, 5.32, 36.92], [-4.26, 9.21, 35.85], [-4.48, 4.45, 35.85], [-6.65, 5.96, 35.77], [-2.09, 7.7, 35.77], [-4.37, 6.83, 34.7], [-2.2, 5.32, 34.48], [-0.03, 8.34, 34.47], [-3.29, 8.34, 34.47], [-5.46, 5.32, 34.47], [-2.2, 9.85, 34.24], [-4.26, 4.68, 33.17], [-4.48, 8.98, 33.17], [-2.31, 7.47, 33.09], [-6.43, 6.19, 33.09], [-0.03, 8.34, 32.02], [-2.2, 9.85, 31.79], [-4.37, 6.83, 31.79], [-3.29, 3.81, 31.79], [-1.12, 6.83, 31.79], [-2.2, 5.32, 31.56], [-4.18, 9.16, 30.56], [-4.56, 4.5, 30.57], [-6.71, 6.02, 30.31], [-2.04, 7.63, 30.31], [-4.37, 6.83, 29.32], [-2.22, 5.33, 29.13], [-0.03, 8.34, 29.1], [-3.29, 8.34, 29.07], [-5.45, 5.32, 29.07], [-2.2, 9.84, 28.87], [-4.18, 4.55, 28.0], [-4.55, 9.1, 27.99], [-2.39, 7.56, 27.45], [-6.35, 6.09, 27.45], [-0.01, 8.3, 26.55], [-2.21, 9.85, 26.39], [-4.36, 6.83, 26.02], [-3.42, 3.92, 26.51], [-0.98, 6.68, 26.48], [-6.54, 8.36, 26.23], [-4.11, 9.06, 25.33], [-4.64, 4.59, 25.36]], "largest_force_eV_per_A": 0.069}, "notes_on_the_results": {"warnings": ["PrAlO₃'s bare levels, and so the dipole, are those of its partly filled plane, and may be far from a real surface's. So may the line-up, where the crystals hardly bond."]}, "run_times": ["structure search with the learned potential PET-MAD and D3 (224 atoms): 772 s on 16 vCPUs (AMD EPYC).", "r²SCAN+rVV10 potentials and edges of a bulk crystal in our DFT code, 2 runs (10 to 14 atoms): 9 to 10 s each on 16 vCPUs (AMD EPYC).", "HSE06 band edges of a bulk crystal in our DFT code (14 atoms): 13 s on 16 vCPUs (AMD EPYC).", "HSE06 band edges of a bulk crystal in our DFT code (10 atoms): 59 s on 16 vCPUs (AMD EPYC).", "r²SCAN+rVV10 relaxation of a slab in our DFT code, 5 runs (84 to 224 atoms): 74 to 874 s each on 16 vCPUs (AMD EPYC, Intel Xeon).", "r²SCAN+rVV10 single point of a slab in our DFT code, 5 runs (84 to 224 atoms): 39 to 329 s each on 16 vCPUs (AMD EPYC, Intel Xeon)."]}